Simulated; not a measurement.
{"material": "Pnma TiSi(001) on P-4m2 InGaP₂(100) [zincblende (110)]", "family": "metals on semiconductors and insulators", "design": {"substrate": "InGaP2", "film": "TiSi", "fit": 1}, "method": "One abrupt interface between two stoichiometric slabs in vacuum, at 0 K, with the film strained to the substrate. Indices are on the axes of each space group's standard setting. Each crystal was relaxed beforehand in r²SCAN+rVV10 in VASP. The learned potential PET-MAD ranked its faces and endings, and with D3 chose the arrangement, and but for magnetic metals and some other magnets set the film's thinning and inner displacements and each slab's far face, which DFT holds as they are. r²SCAN+rVV10 in our DFT code (PAW, 480 eV, dipole correction) relaxed up to 6 Å on each side of the interface, and the same atoms of each slab alone, for up to three pairs of endings. The values are those of the pair with the highest work of separation less the cost of its two cuts, which is the potential's less what the bare slabs gain in DFT. Band edges are those of the unstrained bulk crystals in HSE06, plus any spin–orbit shift from r²SCAN in VASP, lined up by the atoms' potentials in each slab's middle, and followed to the interface along any field there.", "check_against_measurements": {"summary": "The barriers were compared with published measurements on 249 pairs, whatever face was measured and with a pair's two barriers related by its measured gap, and were 0.45 eV off for electrons and 0.53 for holes (root mean square), with the largest misses on wide gaps. Their differences between two substrates under one metal beat predicting none, though for electrons only narrowly without the gaps of over 5 eV, but those between two metals on one substrate didn't: they were 0.44 eV off against 0.38, though 70% of those measured at 0.2 eV or more had the right sign. The works were compared with those of 62 pairs, mostly from liquid drops on ceramics or glass and then raised by 28% (the median by which the solid metals' calculated surface energies exceed their liquids' measured surface tensions), and were 0.76 J/m² too high on average, most of all on nitrides, SiC and diamond, and their differences were worse than predicting none (1.04 against 0.54 J/m²). The dipole is unchecked. Where two metals' barriers were calculated to differ by 0.65 eV or more, the measured difference was typically a third of that, so a ranking of metals is the calculation's, and may not hold in real contacts. The 25 electron barriers that were calculated at 0.6 eV or less, with 1.5 eV or more for holes, were 0.5 eV too low on average. About a fifth of the library was added after this comparison: most of its magnets, ordered alloys and semimetals, every crystal of over 24 atoms, and those with Pr, Nd or a noble gas. Eleven electron barriers with those metals, seven of them Cr's, were then 0.77 eV off, or 0.43 without Cr on BN, which was 2.2 eV too low. Three more were stopped unfinished.", "properties": {"electron barrier": {"bar": "missed, with an error in a change of substrate of 0.63 eV, against a bar of 0.40 and 1.31 for predicting no change", "least_change_taken_as_resolved": "0.65 eV"}, "hole barrier": {"bar": "missed, with an error in a change of substrate of 0.80 eV, against a bar of 0.40 and 1.71 for predicting no change", "least_change_taken_as_resolved": "0.8 eV"}}, "failed": {"a barrier's change between two metals on one substrate": "an error of 0.44 eV, against a bar of 0.40 and 0.38 for predicting no change", "work of separation": "an error in a change of 1.04 J/m², against a bar of 0.45 and 0.54 for predicting no change"}}, "known_limit": "Against measurements of liquid metals on crystals with a gap, this method's works of separation did worse than predicting no change. They are those of ideal, clean faces, and can be many times the measured ones, above all on diamond, SiC and nitrides.", "warnings": ["Under this face, InGaP₂'s ordered cell has planes with unlike shares of In and Ga, where a random alloy's are alike. So its bare levels and the values belong to this ordering and ending, and needn't be the alloy's.", "InGaP₂ is a small ordered cell, which stands for a crystal whose mixed atoms are usually disordered. Its gap and band edges may differ from a random one's by a few tenths of an eV.", "Nothing tests how far the two crystals would react in time, or whether this interface could be grown. Other faces, endings or oxygen contents can give very different values."], "caution": "Some of these results are doubtful; see the notes after them.", "substrate": {"formula": "InGaP2", "space_group": "P-4m2", "lattice_lengths_A": [3.985, 3.985, 5.709], "face": "(100)", "cells_in_the_ending": 1, "outer_planes_before_relaxing": "GaP, InP at 2.0 Å", "on_the_relaxed_bare_face": "each element's outermost atom lies at a depth of 0.0 Å for P, 0.7 Å for Ga and 2.1 Å for In", "hse06_gap_eV": 1.78, "r2scan_rvv10_gap_without_spin_orbit_coupling_eV": 1.39, "spin_orbit_coupling_included": true, "bare_ionisation_energy_eV": 5.76, "bare_electron_affinity_eV": 3.98}, "film": {"formula": "TiSi", "space_group": "Pnma", "lattice_lengths_A": [6.5, 3.627, 4.988], "face": "(001)", "cells_in_the_ending": 1, "outer_planes_before_relaxing": "TiSi, TiSi at 1.2 Å, TiSi at 2.5 Å", "on_the_relaxed_bare_face": "each element's outermost atom lies at a depth of 0.0 Å for Si and 0.1 Å for Ti", "note": "The lattice lengths are the unstrained crystal's, and the bare levels the strained film's.", "bare_work_function_eV": 3.98}, "fit": "5 cells of TiSi(001) on 5 of InGaP₂(100), with [120] along [02-1], in 113.7 Å² and 220 atoms; the film is strained by +1.1% and −4.6% in the plane and +1.0% along its normal", "values": {"electron_barrier_eV": 0.8, "hole_barrier_eV": 0.99, "work_of_separation_J_per_m2": 1.46, "shortest_distance_across_A": 2.25, "interface_dipole_eV": -0.8}, "standard_errors": {"work_of_separation_J_per_m2": 0.02, "interface_dipole_eV": 0.17, "shortest_distance_across_A": 0.02}, "definitions": {"electron_barrier_eV": "The substrate's conduction edge less the Fermi level.", "hole_barrier_eV": "The Fermi level less the substrate's valence edge.", "work_of_separation_J_per_m2": "The energy to part the interface into two relaxed slabs, with the film still strained.", "shortest_distance_across_A": "The shortest distance between an atom of the substrate and one of the film.", "interface_dipole_eV": "How far joining raises the film's levels against the substrate's, from where a common vacuum level puts them.", "standard_errors": "Rough allowances for tied endings, a field in a slab, charge in r²SCAN's bands or a semimetal's gap on the k-mesh. They aren't statistical, and leave out the method's own error."}, "search": ["the learned potential PET-MAD, with D3's dispersion, relaxed 32 placings of 2 pairs of endings, and has a work of separation of 1.55 J/m² for this one", "InGaP₂ ends, before relaxing and in one cell of its face, in GaP, InP at 2.0 Å", "TiSi ends, before relaxing and in one cell of its face, in TiSi, TiSi at 1.2 Å, TiSi at 2.5 Å", "InGaP₂'s indices are on its ordered cell's axes, and its (100) is the (110) face of its parent zincblende"], "other_endings": ["in the same DFT with InGaP₂ ending in InP, GaP at 2.0 Å, which ranks 0.03 J/m² behind: electron barrier 0.80 eV, hole barrier 0.98 eV, dipole −0.46 eV and work of separation 1.43 J/m², with a bare ionisation energy of 5.42 eV for InGaP₂ and Si–P nearest across (its joined cell's furthest atom, of In, moved 0.91 Å; less sure, for the start of a reaction or of mixing)", "another pair of endings ties with the first, in this ranking or in the potential's alone, so its values could have come first"], "bonding": "shortest distance across 2.25 Å (Si–P, the film's atom first); contacts within 1.17 times their covalent radii and 0.7 Å of both atoms' shortest: Si–P 3.5 per nm² at 2.25–2.29 Å, Si–Ga 1.8 per nm² at 2.40–2.67 Å, Ti–P 7.0 per nm² at 2.42–3.07 Å, Ti–Ga 7.0 per nm² at 2.58–3.20 Å", "structure": {"cell_A": [[-7.969, 5.709, 0.0], [-3.985, -11.418, 0.0], [0.0, 0.0, 50.4]], "symbols": "In P Ga P In P Ga P In P Ga P In P Ga P In P Ga P In P Ga P In P Ga P In P Ga P In P Ga P In P Ga P In P Ga P In P Ga P In P Ga P In P Ga P In P Ga P In P Ga P In P Ga P In P Ga P In P Ga P In P Ga P In P Ga P In P Ga P In P Ga P In P Ga P In P Ga P In P Ga P In P Ga P In P Ga P In P Ga P In P Ga P Ti Si Si Ti Ti Si Si Ti Ti Si Si Ti Ti Si Si Ti Ti Si Si Ti Ti Si Si Ti Ti Si Si Ti Ti Si Si Ti Ti Si Si Ti Ti Si Si Ti Ti Si Si Ti Ti Si Si Ti Ti Si Si Ti Ti Si Si Ti Ti Si Si Ti Ti Si Si Ti Ti Si Si Ti Ti Si Si Ti Ti Si Si Ti Ti Si Si Ti Ti Si Si Ti Ti Si Si Ti Ti Si Si Ti Ti Si Si Ti Ti Si Si Ti", "substrate_atoms": 120, "positions_from_the_learned_potential_A": [[-7.98, -6.11, 8.23], [-5.98, -1.76, 7.66], [-5.98, -2.86, 9.77], [-7.97, -4.18, 9.8], [-7.97, -5.72, 11.83], [-5.98, -1.58, 11.8], [-5.98, -2.85, 13.8], [-7.97, -4.16, 13.8], [-7.97, -5.71, 15.79], [-5.98, -1.55, 15.79], [-5.98, -2.85, 17.78], [-7.97, -4.16, 17.78], [-7.97, -5.71, 19.78], [-5.98, -1.55, 19.78], [-5.98, -2.85, 21.77], [-7.97, -4.16, 21.77], [-7.97, -5.71, 23.76], [-5.98, -1.55, 23.76], [-5.95, -2.86, 25.71], [-7.91, -4.17, 25.76], [-7.93, -5.62, 27.83], [-5.91, -1.68, 27.76], [-5.83, -3.18, 29.64], [-8.02, -4.13, 29.93], [-7.98, -0.4, 8.23], [-5.98, 3.95, 7.66], [-5.98, 2.84, 9.77], [-7.97, 1.53, 9.8], [-7.97, -0.01, 11.83], [-5.98, 4.13, 11.8], [-5.98, 2.85, 13.8], [-7.97, 1.55, 13.8], [-7.97, -0.0, 15.79], [-5.98, 4.16, 15.79], [-5.98, 2.85, 17.78], [-7.97, 1.55, 17.78], [-7.97, -0.0, 19.78], [-5.98, 4.16, 19.78], [-5.98, 2.85, 21.77], [-7.97, 1.55, 21.77], [-7.97, -0.0, 23.76], [-5.98, 4.16, 23.76], [-5.98, 2.83, 25.68], [-7.96, 1.54, 25.78], [-7.91, -0.12, 27.71], [-9.99, -7.01, 27.42], [-6.12, 3.12, 29.3], [-7.83, 1.56, 29.59], [-3.99, -6.11, 8.23], [-2.0, -1.76, 7.66], [-1.99, -2.86, 9.77], [-3.98, -4.18, 9.8], [-3.98, -5.72, 11.83], [-1.99, -1.58, 11.8], [-1.99, -2.85, 13.8], [-3.98, -4.16, 13.8], [-3.98, -5.71, 15.79], [-1.99, -1.55, 15.79], [-1.99, -2.85, 17.78], [-3.98, -4.16, 17.78], [-3.98, -5.71, 19.78], [-1.99, -1.55, 19.78], [-1.99, -2.85, 21.77], [-3.98, -4.16, 21.77], [-3.98, -5.71, 23.76], [-1.99, -1.55, 23.76], [-1.97, -2.84, 25.78], [-3.96, -4.14, 25.74], [-3.99, -5.86, 27.57], [-2.03, -1.59, 27.85], [-1.8, -2.8, 29.98], [-3.79, -4.74, 29.83], [-3.99, -0.4, 8.23], [-5.98, -7.47, 7.66], [-5.98, -8.57, 9.77], [-3.98, 1.53, 9.8], [-3.98, -0.01, 11.83], [-5.98, -7.28, 11.8], [-5.98, -8.56, 13.8], [-3.98, 1.55, 13.8], [-3.98, -0.0, 15.79], [-5.98, -7.26, 15.79], [-5.98, -8.56, 17.78], [-3.98, 1.55, 17.78], [-3.98, -0.0, 19.78], [-5.98, -7.26, 19.78], [-5.98, -8.56, 21.77], [-3.98, 1.55, 21.77], [-3.98, -0.0, 23.76], [-5.98, -7.26, 23.76], [-6.05, -8.54, 25.78], [-4.01, 1.51, 25.81], [-4.01, 0.0, 27.87], [-6.02, -7.29, 27.85], [-6.38, -8.01, 30.15], [-4.09, 1.74, 29.77], [-7.98, 5.31, 8.23], [-9.97, -1.76, 7.66], [-9.96, -2.86, 9.77], [-3.98, -9.88, 9.8], [-7.97, 5.7, 11.83], [-9.96, -1.58, 11.8], [-9.96, -2.85, 13.8], [-3.98, -9.87, 13.8], [0.0, 0.0, 15.79], [-9.96, -1.55, 15.79], [-9.96, -2.85, 17.78], [-3.98, -9.87, 17.78], [0.0, 0.0, 19.78], [-9.96, -1.55, 19.78], [-9.96, -2.85, 21.77], [-3.98, -9.87, 21.77], [0.0, 0.0, 23.76], [-9.96, -1.55, 23.76], [-9.93, -2.92, 25.67], [-4.04, -9.82, 25.77], [-0.13, 0.06, 27.75], [-9.93, -1.61, 27.6], [-9.58, -2.27, 29.82], [-4.1, -10.68, 30.26], [-8.53, 2.93, 42.63], [-2.64, -1.39, 42.74], [-7.31, 4.94, 41.79], [-5.11, 3.54, 41.51], [-1.72, -1.21, 40.27], [-7.48, 3.11, 40.22], [-8.29, -7.74, 39.12], [-10.48, -6.35, 39.06], [-8.32, 2.98, 37.79], [-2.54, -1.33, 37.69], [-7.32, 4.95, 36.63], [-5.14, 3.55, 36.55], [-1.68, -1.21, 35.29], [-7.48, 3.11, 35.21], [-8.27, -7.75, 34.16], [-10.49, -6.36, 33.98], [-8.33, 3.01, 32.85], [-2.5, -1.29, 32.57], [-7.21, 4.72, 31.44], [-5.04, 3.39, 31.66], [-7.73, -0.49, 42.63], [-1.84, -4.81, 42.74], [-6.51, 1.51, 41.79], [-4.32, 0.11, 41.51], [-8.89, 1.08, 40.27], [-6.69, -0.31, 40.22], [-3.51, 0.26, 39.12], [-5.69, 1.65, 39.06], [-7.52, -0.44, 37.79], [-1.74, -4.76, 37.69], [-6.52, 1.52, 36.63], [-4.35, 0.13, 36.57], [-8.89, 1.08, 35.29], [-6.7, -0.31, 35.23], [-3.48, 0.23, 34.18], [-5.7, 1.63, 34.01], [-7.56, -0.44, 32.9], [-1.73, -4.72, 32.68], [-6.7, 1.45, 31.56], [-4.41, 0.2, 31.65], [-1.35, 0.65, 42.63], [-3.44, 2.04, 42.74], [-4.12, -8.77, 41.79], [-9.9, -4.46, 41.51], [-6.5, -9.2, 40.27], [-4.3, -10.59, 40.22], [-9.09, -4.31, 39.12], [-3.3, -8.63, 39.06], [-1.15, 0.7, 37.79], [-3.33, 2.09, 37.69], [-4.13, -8.76, 36.63], [-9.92, -4.44, 36.53], [-6.47, -9.21, 35.31], [-4.29, -10.59, 35.18], [-9.08, -4.31, 34.09], [-3.34, -8.65, 33.95], [-1.05, 0.66, 32.76], [-3.24, 2.03, 32.77], [-4.15, -8.72, 31.41], [-9.87, -4.51, 31.58], [-6.14, -7.34, 42.63], [-8.22, -5.95, 42.74], [-4.92, -5.34, 41.79], [-2.72, -6.74, 41.51], [-7.29, -5.77, 40.27], [-5.09, -7.16, 40.22], [-9.89, -0.89, 39.12], [-4.1, -5.2, 39.06], [-5.93, -7.3, 37.79], [-8.12, -5.9, 37.69], [-4.93, -5.33, 36.63], [-2.76, -6.72, 36.55], [-7.29, -5.77, 35.28], [-5.11, -7.16, 35.17], [-9.93, -0.87, 34.14], [-4.12, -5.17, 34.01], [-5.91, -7.35, 32.73], [-8.06, -5.95, 32.67], [-5.14, -5.37, 31.6], [-2.88, -6.62, 31.6], [-6.93, -3.92, 42.63], [-9.02, -2.53, 42.74], [-5.72, -1.92, 41.79], [-3.52, -3.32, 41.51], [-8.09, -2.35, 40.27], [-5.89, -3.74, 40.22], [-2.72, -3.17, 39.12], [-4.9, -1.78, 39.06], [-6.73, -3.87, 37.79], [-8.91, -2.48, 37.69], [-5.73, -1.9, 36.63], [-3.56, -3.3, 36.55], [-8.1, -2.34, 35.27], [-5.93, -3.73, 35.16], [-2.72, -3.13, 34.14], [-4.91, -1.76, 34.05], [-6.81, -3.81, 32.66], [-8.97, -2.43, 32.62], [-5.86, -1.75, 31.61], [-3.74, -3.25, 31.72]], "relaxed_positions_A": [[-7.98, -6.11, 8.23], [-5.98, -1.76, 7.66], [-5.98, -2.86, 9.77], [-7.97, -4.18, 9.8], [-7.97, -5.72, 11.83], [-5.98, -1.58, 11.8], [-5.98, -2.85, 13.8], [-7.97, -4.16, 13.8], [-7.97, -5.71, 15.79], [-5.98, -1.55, 15.79], [-5.98, -2.85, 17.78], [-7.97, -4.16, 17.78], [-7.97, -5.71, 19.78], [-5.98, -1.55, 19.78], [-5.98, -2.85, 21.77], [-7.97, -4.16, 21.77], [-7.97, -5.71, 23.76], [-5.98, -1.55, 23.76], [-5.95, -2.86, 25.71], [-7.92, -4.16, 25.75], [-7.92, -5.57, 27.86], [-5.91, -1.66, 27.74], [-5.84, -3.09, 29.66], [-8.01, -4.08, 29.96], [-7.98, -0.4, 8.23], [-5.98, 3.95, 7.66], [-5.98, 2.84, 9.77], [-7.97, 1.53, 9.8], [-7.97, -0.01, 11.83], [-5.98, 4.13, 11.8], [-5.98, 2.85, 13.8], [-7.97, 1.55, 13.8], [-7.97, 0.0, 15.79], [-5.98, 4.16, 15.79], [-5.98, 2.85, 17.78], [-7.97, 1.55, 17.78], [-7.97, 0.0, 19.78], [-5.98, 4.16, 19.78], [-5.98, 2.85, 21.77], [-7.97, 1.55, 21.77], [-7.97, 0.0, 23.76], [-5.98, 4.16, 23.76], [-5.97, 2.84, 25.69], [-7.96, 1.54, 25.78], [-7.91, -0.11, 27.72], [-9.95, -7.01, 27.43], [-6.07, 3.17, 29.32], [-7.79, 1.61, 29.56], [-3.99, -6.11, 8.23], [-2.0, -1.76, 7.66], [-1.99, -2.86, 9.77], [-3.98, -4.18, 9.8], [-3.98, -5.72, 11.83], [-1.99, -1.58, 11.8], [-1.99, -2.85, 13.8], [-3.98, -4.16, 13.8], [-3.98, -5.71, 15.79], [-1.99, -1.55, 15.79], [-1.99, -2.85, 17.78], [-3.98, -4.16, 17.78], [-3.98, -5.71, 19.78], [-1.99, -1.55, 19.78], [-1.99, -2.85, 21.77], [-3.98, -4.16, 21.77], [-3.98, -5.71, 23.76], [-1.99, -1.55, 23.76], [-1.97, -2.83, 25.8], [-3.96, -4.15, 25.74], [-3.99, -5.87, 27.58], [-2.02, -1.59, 27.86], [-1.75, -2.75, 30.02], [-3.84, -4.72, 29.82], [-3.99, -0.4, 8.23], [-5.98, -7.47, 7.66], [-5.98, -8.57, 9.77], [-3.98, 1.53, 9.8], [-3.98, -0.01, 11.83], [-5.98, -7.28, 11.8], [-5.98, -8.56, 13.8], [-3.98, 1.55, 13.8], [-3.98, 0.0, 15.79], [-5.98, -7.26, 15.79], [-5.98, -8.56, 17.78], [-3.98, 1.55, 17.78], [-3.98, 0.0, 19.78], [-5.98, -7.26, 19.78], [-5.98, -8.56, 21.77], [-3.98, 1.55, 21.77], [-3.98, 0.0, 23.76], [-5.98, -7.26, 23.76], [-6.04, -8.54, 25.79], [-4.0, 1.51, 25.8], [-4.01, 0.01, 27.86], [-6.04, -7.28, 27.84], [-6.36, -8.0, 30.16], [-4.07, 1.71, 29.81], [-7.98, 5.31, 8.23], [-9.97, -1.76, 7.66], [-9.96, -2.86, 9.77], [-3.98, -9.88, 9.8], [-7.97, 5.7, 11.83], [-9.96, -1.58, 11.8], [-9.96, -2.85, 13.8], [-3.98, -9.87, 13.8], [0.0, 0.0, 15.79], [-9.96, -1.55, 15.79], [-9.96, -2.85, 17.78], [-3.98, -9.87, 17.78], [0.0, 0.0, 19.78], [-9.96, -1.55, 19.78], [-9.96, -2.85, 21.77], [-3.98, -9.87, 21.77], [0.0, 0.0, 23.76], [-9.96, -1.55, 23.76], [-9.93, -2.92, 25.67], [-4.03, -9.83, 25.78], [-0.11, 0.04, 27.76], [-9.93, -1.62, 27.59], [-9.53, -2.18, 29.84], [-4.05, -10.66, 30.27], [-8.54, 2.92, 42.71], [-2.65, -1.4, 42.82], [-7.32, 4.92, 41.87], [-5.12, 3.52, 41.59], [-1.73, -1.22, 40.35], [-7.5, 3.1, 40.3], [-8.3, -7.75, 39.2], [-10.49, -6.36, 39.14], [-8.33, 2.97, 37.87], [-2.55, -1.35, 37.77], [-7.33, 4.93, 36.71], [-5.13, 3.54, 36.61], [-1.71, -1.22, 35.37], [-7.48, 3.1, 35.27], [-8.27, -7.77, 34.19], [-10.51, -6.37, 34.03], [-8.33, 3.0, 32.91], [-2.51, -1.29, 32.62], [-7.25, 4.72, 31.46], [-5.09, 3.38, 31.7], [-7.74, -0.5, 42.71], [-1.86, -4.82, 42.82], [-6.53, 1.5, 41.87], [-4.33, 0.1, 41.59], [-8.9, 1.07, 40.35], [-6.7, -0.33, 40.3], [-3.52, 0.24, 39.2], [-5.7, 1.63, 39.14], [-7.53, -0.46, 37.87], [-1.75, -4.77, 37.77], [-6.53, 1.51, 36.71], [-4.34, 0.12, 36.62], [-8.92, 1.07, 35.35], [-6.71, -0.32, 35.29], [-3.48, 0.23, 34.22], [-5.72, 1.62, 34.07], [-7.55, -0.44, 32.95], [-1.74, -4.73, 32.71], [-6.72, 1.42, 31.55], [-4.41, 0.16, 31.68], [-1.37, 0.64, 42.71], [-3.45, 2.03, 42.82], [-4.13, -8.78, 41.87], [-9.91, -4.47, 41.59], [-6.51, -9.21, 40.35], [-4.31, -10.6, 40.3], [-9.1, -4.32, 39.2], [-3.31, -8.64, 39.14], [-1.16, 0.68, 37.87], [-3.35, 2.08, 37.77], [-4.14, -8.77, 36.71], [-9.91, -4.45, 36.6], [-6.5, -9.22, 35.38], [-4.29, -10.6, 35.25], [-9.1, -4.32, 34.15], [-3.35, -8.66, 34.0], [-1.02, 0.66, 32.83], [-3.22, 2.02, 32.76], [-4.15, -8.74, 31.45], [-9.88, -4.53, 31.61], [-6.15, -7.35, 42.71], [-8.23, -5.97, 42.82], [-4.93, -5.35, 41.87], [-2.73, -6.75, 41.59], [-7.3, -5.79, 40.35], [-5.1, -7.18, 40.3], [-9.9, -0.9, 39.2], [-4.11, -5.22, 39.14], [-5.94, -7.31, 37.87], [-8.13, -5.91, 37.77], [-4.94, -5.34, 36.71], [-2.76, -6.73, 36.61], [-7.32, -5.79, 35.36], [-5.11, -7.17, 35.22], [-9.94, -0.88, 34.19], [-4.13, -5.18, 34.05], [-5.91, -7.35, 32.76], [-8.09, -5.97, 32.71], [-5.16, -5.36, 31.59], [-2.9, -6.61, 31.66], [-6.94, -3.93, 42.71], [-9.03, -2.54, 42.82], [-5.73, -1.93, 41.87], [-3.53, -3.33, 41.59], [-8.1, -2.36, 40.35], [-5.9, -3.75, 40.3], [-2.73, -3.18, 39.2], [-4.91, -1.79, 39.14], [-6.74, -3.88, 37.87], [-8.92, -2.49, 37.77], [-5.74, -1.92, 36.71], [-3.55, -3.3, 36.61], [-8.13, -2.35, 35.34], [-5.94, -3.74, 35.23], [-2.72, -3.14, 34.19], [-4.93, -1.76, 34.11], [-6.8, -3.83, 32.77], [-8.97, -2.44, 32.68], [-5.87, -1.79, 31.67], [-3.73, -3.24, 31.74]], "largest_force_eV_per_A": 0.035}, "notes_on_the_results": {"warnings": ["The crystals have begun to react or mix, and the values include that. These atoms have lost at least half of their shortest bonds to their own crystal, and are bonded to the other: 1 P of InGaP₂ (from Ga to Si)."]}, "run_times": ["structure search with the learned potential PET-MAD and D3 (220 atoms): 644 s on 16 vCPUs (AMD EPYC).", "r²SCAN+rVV10 potentials and edges of a bulk crystal in our DFT code (4 atoms): 5 s on 16 vCPUs (AMD EPYC).", "HSE06 band edges of a bulk crystal in our DFT code (4 atoms): 8 s on 16 vCPUs (AMD EPYC).", "r²SCAN+rVV10 relaxation of a slab in our DFT code, 5 runs (100 to 220 atoms): 57 to 914 s each on 16 vCPUs (AMD EPYC, Intel Xeon).", "r²SCAN+rVV10 single point of a slab in our DFT code, 2 runs (220 atoms): 469 to 707 s each on 60 vCPUs (AMD EPYC).", "r²SCAN+rVV10 single point of a slab in our DFT code, 3 runs (100 to 120 atoms): 61 to 254 s each on 16 vCPUs (AMD EPYC, Intel Xeon)."]}